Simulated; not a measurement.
{"formula": "FrV2S4", "space_group": "Pnnm", "property": "magnetic ground state among collinear orders", "method": {"name": "r²SCAN", "program": "dft", "known_error": "On insulators without a U in our tests, it told rightly whether a magnet has a net moment or is an antiferromagnet in 124 of 135, missed measured ordered moments by 0.4 μB on average, and gave an order to 9 of 22 that really have none."}, "notes": ["The moments are spins alone, and a site's is that within a sphere whose radius is about 0.4 of its atom's shortest bond.", "A label such as S1 counts that element's sites, in the structure's order.", "The values with spin–orbit coupling rest on a further run, with no atom moved and the spins started along c. All the others leave it out.", "Nearly all the compounds of Fr from which the hull is built are copies of like elements' compounds, so a missing competing phase is likelier than usual."], "caution": "Some of these results are doubtful; see the notes after them.", "structure": {"cell": {"a": 5.564, "b": 17.543, "c": 3.404}, "sites": [["Fr", "2a", 0, 0, 0], ["V", "4g", 0.0395, 0.2501, 0], ["S", "4g", 0.3742, 0.3315, 0], ["S", "4g", 0.3761, 0.1666, 0]], "relaxed_in": "r²SCAN", "starting_structure": "a guess, made by putting other elements into another crystal's structure, with its cell estimated from like compounds, by learned potentials and a fit to DFT's volumes"}, "values": {"magnetic_order": "antiferromagnetic", "kind_of_order_is_decided_in_this_method": true, "net_moment_μB_per_formula_unit": 0.0, "site_moments_μB": {"V": [1.14, -1.14, 0.86, -0.86], "S1": [0.07, -0.07, 0.03, -0.03], "S2": [0.08, -0.08, 0.04, -0.04]}, "with_spin_orbit": {"sizes_of_spin_moments_μB": {"V": {"from": 0.86, "to": 1.14}}}, "without_it_on_the_same_k_points": {"sizes_of_spin_moments_μB": {"V": {"from": 0.86, "to": 1.14}}}, "list_of_orders": [{"order": "the ground state's order (spins opposed in half of the V–V pairs at 3.22 Å, none at 3.38 Å and all at 8.78 Å)", "energy_meV_per_magnetic_atom": -57}, {"order": "spins opposed in half of the V–V pairs at 3.22 Å, none at 3.38 Å and none at 8.78 Å", "energy_meV_per_magnetic_atom": -57}, {"order": "spins opposed in half of the V–V pairs at 3.22 Å, all at 3.38 Å and all at 8.78 Å", "energy_meV_per_magnetic_atom": -50}, {"order": "spins opposed in half of the V–V pairs at 3.22 Å, all at 3.38 Å and none at 8.78 Å", "energy_meV_per_magnetic_atom": -49}, {"order": "spins opposed in all of the V–V pairs at 3.22 Å, none at 3.38 Å and all at 8.78 Å (0.8 μB on V)", "energy_meV_per_magnetic_atom": -33}, {"order": "parallel spins (0.5 μB on V)", "energy_meV_per_magnetic_atom": 0}]}, "ground_state": {"method": "r²SCAN", "program": "dft", "energy_above_hull_meV_per_atom": 94}, "notes_on_the_results": {"notes": ["By their coarse meshes of k-points, the list's energies can be several meV off.", "Another structure of this formula, one built by analogy with a form of NaV₂S₄, in space group Pm, lies 34 meV per atom below the crystal.", "Spins are opposed in half of the V–V pairs at 3.26 Å and in none at 3.40 Å. The spins form (120) layers 2.3 Å apart, two up and two down.", "This is the lowest state found from 14 collinear starts. The list's distances and energies, per V, are from rougher runs with fewer k-points, on the structure relaxed from parallel spins. With the two compared states relaxed and with the full k-points, this state lies 68 meV per V below parallel spins. The list leaves out further states, from −32 up.", "In its magnetic order, a distortion shifts atoms by up to 0.01 Å, which is averaged out in the structure that is given.", "Calculated moments can open a gap as narrow as this crystal's in one that is really a metal, as r²SCAN's do in TaSe₂, though a real gap may also be wider."]}}